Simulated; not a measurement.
{"series": "The (21-33) twin boundary in WC type crystals", "what_changes": "the crystal", "about": "These values are gathered from the members' own records, and the series may have further members that aren't given here. A pair of members is compared in the methods that have both. The methods disagree on it if two put it in opposite orders, each by more than any stated margin, and it's otherwise too close to tell if one is within that margin. Signs are counted likewise. A percentage is null where the mean size is within the margin. Agreement between methods doesn't show that they're right.", "quantities": [{"quantity": "the boundary's energy, in J/m²"}, {"quantity": "the work of separation, in J/m²"}, {"quantity": "the excess volume, in Å³/Å²", "methods_and_checks": ["DFT at 0 K in the DFT code, on the lowest form that a search with potentials found, but for any that was set aside. r²SCAN relaxed it, and PBEsol and RPBE are single points, scaled to their own bulk volumes. The boundary has the crystal's own composition. The parted faces keep the boundary's repeat, with no larger reconstruction, and may keep part of the boundary. A larger repeat or a further search may find a weaker cut. Our energies of conducting compounds' boundaries have no lab check, as we found no usable measurement."], "members": [{"member": "MoP", "r²SCAN": 0.27}, {"member": "TaN", "note": "Few or none of the search's random starts led straight to this form, so a lower one may well exist. ", "r²SCAN": 0.73}, {"member": "WC", "r²SCAN": 0.26}]}]}